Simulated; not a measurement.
{"formula": "NaVOF4", "space_group": "P2_1/c", "property": "orbital make-up of the electronic states", "method": {"name": "r²SCAN, with Löwdin's projections of the states", "program": "our DFT code", "known_error": "In our tests on 61 crystals, our DFT code and VASP agreed within 0.05 eV on a centre and 1 point on a share nine times in ten, but another choice of orbitals often changes a share by 10 to 60% of itself, and typically moves a centre by 0.1 eV, or by 0.3 for an early metal's d and 0.7 for a metal's p."}, "notes": ["Our DFT code projects the states on free atoms' orbitals, made orthogonal by Löwdin's method, and our own script averages over energy, so counts and shares are approximate.", "A shell's centre is the mean energy of the middle 80% of its filled states, over all its element's atoms, and its marks are the means around their 10% and 90% points. Its count includes its share of the bonds, so a formally empty shell has one too.", "What a shell has below the lowest energy that is counted, as in the 2s bands of N, O and F, is left out, so its count can be short.", "Energies are from the valence-band top, and states are counted down to −12 eV. A shell may have gaps between its marks, so its centre is a mean and needn't be a level. Weight in a distant band can pull a mark far out, and the centre too.", "The shares of the highest filled and the lowest empty state are means over any states that are degenerate with them. Those within 0.3 eV can differ, since a flatter band nearby can outweigh that state.", "The rest of the states lies in shells that aren't named, such as most elements' outer s, or in no orbital, as between the atoms. Most metals' empty p shells aren't projected on, so their neighbours' counts and shares take in part of that weight.", "The remaining notes are on the crystal's structure and ground state.", "In a chromate or an alkali metal's vanadate, the gap in r²SCAN can be too wide, as four were by 15 to 23% in our tests."], "values": {"filled_shells": {"V 3d": {"electrons_per_atom": 2.7, "centre_eV": -2.82, "lower_mark_eV": -3.7, "upper_mark_eV": -1.0}, "O 2p": {"electrons_per_atom": 4.4, "centre_eV": -1.13, "lower_mark_eV": -2.8, "upper_mark_eV": -0.1}, "F 2p": {"electrons_per_atom": 5.6, "centre_eV": -1.88, "lower_mark_eV": -3.5, "upper_mark_eV": -0.5}}, "shares_within_0.3_eV_of_the_valence_band_top_percent": {"F 2p": 49, "O 2p": 45, "V 3d": 5, "the rest": 1}, "shares_within_0.3_eV_of_the_conduction_band_bottom_percent": {"V 3d": 79, "F 2p": 19, "the rest": 2}, "shares_of_the_highest_filled_state_percent": {"F 2p": 52, "O 2p": 43, "V 3d": 5, "the rest": 1}, "shares_of_the_lowest_empty_state_percent": {"V 3d": 80, "F 2p": 18, "the rest": 2}}, "structure": {"cell": {"a": 5.612, "b": 5.009, "c": 13.407, "beta": 101.17}, "sites": [["Na", "4e", 0.1668, 0.1358, 0.3722], ["V", "4e", 0.3279, 0.1269, 0.144], ["O", "4e", 0.1656, 0.6104, 0.5938], ["F", "4e", 0.1073, 0.1869, 0.7007], ["F", "4e", 0.289, 0.1318, 0.5433], ["F", "4e", 0.3795, 0.5434, 0.3814], ["F", "4e", 0.432, -0.0059, 0.2746]], "relaxed_in": "r²SCAN", "starting_structure": "a guess, made by putting other elements into another crystal's structure, and relaxing or resizing it with learned potentials"}, "ground_state": {"method": "r²SCAN", "program": "our DFT code", "energy_above_hull_meV_per_atom": 0, "magnetic_order": "none"}, "run_times": {"this_property": ["Our DFT code, r²SCAN single point with density of states (28 atoms, 75 k-points, 550-point k-mesh for the density of states): 81 s on 16 vCPUs (Intel Xeon)."]}}